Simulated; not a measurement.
{"formula": "NaReO2F2", "space_group": "Cmcm", "property": "orbital make-up of the electronic states", "method": {"name": "r²SCAN, with Löwdin's projections of the states", "program": "our DFT code", "known_error": "In our tests on 61 crystals, our DFT code and VASP agreed within 0.05 eV on a centre and 1 point on a share nine times in ten, but another choice of orbitals often changes a share by 10 to 60% of itself, and typically moves a centre by 0.1 eV, or by 0.3 for an early metal's d and 0.7 for a metal's p."}, "notes": ["Our DFT code projects the states on free atoms' orbitals, made orthogonal by Löwdin's method, and our own script averages over energy, so counts and shares are approximate.", "A shell's centre is the mean energy of the middle 80% of its filled states, over all its element's atoms, and its marks are the means around their 10% and 90% points. Its count includes its share of the bonds, so a formally empty shell has one too.", "What a shell has below the lowest energy that is counted, as in the 2s bands of N, O and F, is left out, so its count can be short.", "Energies are from the Fermi level, and states are counted down to −12 eV. A shell may have gaps between its marks, so its centre is a mean and needn't be a level. Weight in a distant band can pull a mark far out, and the centre too.", "Densities of states are of both spins, and are converged to about 5%, except beside narrow peaks and in dips. Those at the Fermi level are averaged over about 0.1 eV, so beside a steep edge they take in its tail.", "The rest of the states lies in shells that aren't named, such as most elements' outer s, or in no orbital, as between the atoms. Most metals' empty p shells aren't projected on, so their neighbours' counts and shares take in part of that weight.", "These states are calculated without spin–orbit coupling, which would split Re 5d.", "The remaining notes are on the crystal's structure and ground state.", "Without a U, r²SCAN can turn an insulating oxide or halide with moments into a metal.", "r²SCAN can give a metal moments that are too large, or that the real one lacks, and can choose the wrong order."], "structure": {"cell": {"a": 3.742, "b": 15.623, "c": 5.47}, "sites": [["Na", "4c", 0, 0.3012, 0.25], ["Re", "4c", 0, 0.0788, 0.25], ["O", "4a", 0, 0, 0], ["O", "4c", 0, 0.5883, 0.25], ["F", "8f", 0, 0.1766, 0.0055]], "relaxed_in": "r²SCAN", "starting_structure": "a guess, made by putting other elements into another crystal's structure, and relaxing or resizing it with learned potentials"}, "values": {"filled_shells": {"Re 5d": {"electrons_per_atom": 4.4, "centre_eV": -5.52, "lower_mark_eV": -9.4, "upper_mark_eV": -0.7}, "O 2p": {"electrons_per_atom": 4.8, "centre_eV": -6.16, "lower_mark_eV": -9.2, "upper_mark_eV": -3.8}, "F 2p": {"electrons_per_atom": 5.7, "centre_eV": -6.26, "lower_mark_eV": -7.8, "upper_mark_eV": -5.0}}, "states_at_the_fermi_level_per_eV_per_atom": 0.2, "mean_states_per_eV_per_atom_in_ranges_from_the_fermi_level": {"−1.5 to 0 eV": 0.17, "−0.3 to 0 eV": 0.17, "0 to 0.3 eV": 0.13, "0 to 1.5 eV": 0.33}, "shares_at_the_fermi_level_percent": {"Re 5d": 65, "O 2p": 27, "F 2p": 5, "the rest": 3}, "states_at_the_fermi_level_per_eV_per_atom_of_its_element": {"Re 5d": 0.79, "O 2p": 0.17, "F 2p": 0.033}}, "ground_state": {"method": "r²SCAN", "program": "our DFT code", "energy_above_hull_meV_per_atom": 0, "magnetic_order": "antiferromagnetic"}, "notes_on_the_results": {"notes": ["Within 1.5 eV of the Fermi level the density of states, per eV and atom and averaged over about 0.1 eV, is highest (0.52) at +0.50 eV. Within 1.5 eV of the Fermi level it is lowest (0.097) at +0.20 eV."]}, "run_times": {"this_property": ["Our DFT code, r²SCAN single point with density of states, 2 runs (12 atoms, 3,888-point k-mesh for the density of states, spin-polarised): 5.3 min (2,250 k-points) and 9.0 min (700 k-points) on 16 vCPUs."]}}